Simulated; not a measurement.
{"formula": "K2Ge4O7", "space_group": "P-3m1", "property": "band gap", "method": {"name": "HSE06, without phonons or spin–orbit coupling, but for the values that name the coupling", "program": "dft", "known_error": "In our tests on crystals other than halides to which it gave 4 to 6 eV, HSE06 missed 14 measured band gaps by 0.4 eV on average, nearly always too narrow, and 28 edges of absorption by as much, either way."}, "notes": ["HSE06's band edges were sought on its k-mesh, at points where the ground state's bands lie at or near their edges, and where its own levels pointed to a narrower gap. So a place that symmetry doesn't fix is usually taken from those bands, and is only rough.", "Coordinates of k are in the reciprocal axes of the conventional cell."], "structure": {"cell": {"a": 5.541, "c": 7.918}, "sites": [["K", "2d", "1/3", "2/3", 0.4045], ["Ge", "2c", 0, 0, 0.2188], ["Ge", "2d", "1/3", "2/3", 0.8473], ["O", "1a", 0, 0, 0], ["O", "6i", 0.1717, 0.8283, 0.7068]], "relaxed_in": "r²SCAN", "starting_structure": "a guess, made by putting other elements into another crystal's structure, and relaxing or resizing it with learned potentials"}, "values": {"band_gap_eV": 4.35, "gap_type": "indirect", "valence_top_at": "near k = (0.11, 0.11, 0)", "conduction_bottom_at": "K", "least_direct_gap_eV": 4.62, "least_direct_gap_at": "Γ", "band_gap_with_spin_orbit_eV": 4.35}, "ground_state": {"method": "r²SCAN", "program": "dft", "energy_above_hull_meV_per_atom": 0, "band_gap_eV": 3.69, "magnetic_order": "none"}, "notes_on_the_results": {"notes": ["Spin–orbit coupling doesn't change the gap in r²SCAN on this structure, and so is taken not to change HSE06's."]}, "run_times": {"this_property": ["HSE06 single point with band energies (13 atoms, 36 k-points, bands at 4 k-points): 30 s on 16 vCPUs (Intel Xeon).", "r²SCAN+SOC single point with band energies (13 atoms, 48 k-points, with a search for the band edges over many further k-points): 12 s on 16 vCPUs (Intel Xeon).", "Together these used 11 vCPU-minutes.", "Of these, the runs added for a study of the band edges with spin–orbit coupling (methods run: r²SCAN+SOC) used 3.2 vCPU-minutes.", "A calculation may also rest on runs that weren't added for it."]}}